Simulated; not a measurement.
{"capacitor": "A film of wurtzite Al₀.₆₇Sc₀.₃₃N (0001), 8 cation planes thick, at the polar bulk's lattice, between Nb-ended NbN(111) electrodes", "model": "It's a periodic stack at 0 K, which starts as one domain with abrupt, coherent interfaces, though the search may move their outermost anions. One slab of the electrode joins the film's top to the next image's bottom, which shorts the capacitor. The cell's area is 27.6 Å², each plane has 3 of the film's cations, and the electrodes are strained onto it. The alloy is one ordered arrangement, with the same composition in every layer, and its rarer cations in zigzag chains of neighbours across the film, so its gap can differ from a random alloy's. Unless a change is named, the film starts stoichiometric, in whole bilayers. Polarisation is counted from the flat, layered form's, so it points to the metal-polar face.", "method": "Plane-wave PAW DFT in VASP 6.6.1 at 520 eV, with 6 irreducible k-points, Gaussian smearing of 0.15 eV and no spin. For each face the learned potential PET-MAD proposed structures, from a basin-hopping search of the registry and the outermost atoms' places, at one orientation of the electrode. The whole stack's atoms and its third cell vector were then relaxed in r²SCAN+rVV10, with PET-MAD proposing the steps. Every other method is a single point on that structure. A barrier is the distance from the Fermi level to the film's band edge, extrapolated to its outermost cations along the straight line of the electrostatic potential at its middle's atoms, whose slope is the field. In a polar (001) fluorite that line is fitted with a tail from each face, which falls to 31% a plane, so its field is the one that the middle would have without the faces' distortions. r²SCAN+rVV10's edges are those of a crystal that repeats the film's middle, on a Γ-centred mesh and without spin–orbit coupling. Each other method's edges are those, moved by its difference from r²SCAN+rVV10 in the bulk. r²SCAN+rVV10, PBEsol, LDA and RPBE, whose gaps are too small, are each self-consistent in the whole stack, as is TASK, whose gap is wider. The values with HSE06's edges keep r²SCAN+rVV10's potential and Fermi level in the stack. Here HSE06 is also self-consistent in the whole stack, electrode included, on a coarser mesh of 2 irreducible k-points. Its difference from r²SCAN+rVV10 on that mesh is added to r²SCAN+rVV10's values on the usual one. A hybrid isn't reliable in metals, so neither HSE06 value is a reference for the other. As a second code, Quantum ESPRESSO 7.5 repeats PBEsol on the same structure and k-points, with PseudoDojo's norm-conserving pseudopotentials at 84 Ry.", "known_errors": "These ideal interfaces miss our marks against measured ones, which are rough, oxidised and full of defects. Our 52 barriers with HSE06's edges are a mean of 0.6 eV (28%) off, counting three that we couldn't calculate as wholly wrong, and their changes between electrodes 0.47 eV (94%), with 71% of signs right. In GaN the Fermi level always came out too near the valence band, by up to 1.2 eV. In our own tests, HSE06 in the whole stack differed from its edges alone by a mean of 0.15 eV, and by up to 0.7 (25%). An electrode twice as thick moved two stacks' barriers by up to 0.07 eV (3%), and Quantum ESPRESSO matched VASP's PBEsol barriers to a mean of 0.01 eV (under 1%). Faces of nearly the same energy can have very different barriers, and the search can miss a lower one. Between HfO₂, Hf₀.₅Zr₀.₅O₂ and ZrO₂ on one electrode, beyond the usual shift between those films, 30% of the barriers differed by over 0.25 eV (14% of their mean), and the worst by 2.5 eV, which can reverse the change on switching. So such a difference may come from the face that was found, and not from the film or electrode.", "numerical_checks": "The relaxation took 18 DFT points, and left a largest force of 0.027 eV/Å. A single point with spin ended with no moment over 0.05 µB. A finer k-mesh moves PBEsol's barriers by up to 0.029 eV (1.0% of its gap), and the voltage across the film from -0.586 to -0.565 V (by 4%).", "doubts": ["The electrode is strained by up to 5.0%.", "Some of these results are doubtful; see the notes after them."], "the_film's_bulk": {"lattice": "stress-free", "atoms_in_its_cell": 12, "that_cell's_r²SCAN+rVV10_edges_A": [5.636, 5.657, 4.96], "angles_deg": [90.0, 90.0, 119.9], "gaps_eV": {"r²SCAN+rVV10": 3.28, "PBEsol": 2.8, "LDA": 2.75, "RPBE": 2.94, "TASK": 3.93, "HSE06": 4.2}, "the_polar_phase's_r²SCAN+rVV10_polarisation_across_the_film_uC_per_cm2": 106.3, "its_PBEsol_optical_permittivity": 5.7}, "the_electrodes": {"crystal": "rock-salt NbN", "face": "Nb-ended NbN(111)", "r²SCAN+rVV10_bulk_a_b_c_A": [4.403, 4.403, 4.403], "principal_strains_to_fit_the_film_percent": [5.0, 4.5], "atomic_planes": 7, "atoms_in_its_first_plane": {"Nb": 3}}, "outcome_polarised_upwards": "It stays polar, with 96% of the bulk's polarisation across its middle.", "barriers_at_the_bottom_and_top_eV": {"HSE06's edges on r²SCAN+rVV10's line-up": {"for_electrons": [1.31, 0.7], "for_holes": [2.71, 3.33]}, "r²SCAN+rVV10": {"for_electrons": [0.97, 0.36], "for_holes": [2.14, 2.76]}, "PBEsol": {"for_electrons": [0.78, 0.19], "for_holes": [1.85, 2.44]}, "LDA": {"for_electrons": [0.74, 0.16], "for_holes": [1.84, 2.42]}, "RPBE": {"for_electrons": [0.85, 0.27], "for_holes": [1.92, 2.5]}, "TASK": {"for_electrons": [1.27, 0.63], "for_holes": [2.48, 3.13]}, "HSE06 in the whole stack": {"for_electrons": [1.45, 0.64], "for_holes": [2.58, 3.39]}, "PBEsol in Quantum ESPRESSO": {"for_electrons": [0.78, 0.2], "for_holes": [1.86, 2.44]}}, "upward_field_in_the_film_MV_per_cm": {"r²SCAN+rVV10": -3.6, "PBEsol": -3.4, "LDA": -3.4, "RPBE": -3.4, "TASK": -3.7, "HSE06 in the whole stack": -4.7, "PBEsol in Quantum ESPRESSO": -3.4}, "barriers_on_the_coarser_mesh_eV": {"r²SCAN+rVV10": {"for_electrons": [1.0, 0.33], "for_holes": [2.12, 2.78]}, "HSE06": {"for_electrons": [1.47, 0.61], "for_holes": [2.55, 3.42]}}, "notes_on_the_results": {"doubts": ["In this stack, in PBEsol, LDA and RPBE a band edge at a face is within 0.3 eV of the Fermi level or past it, which may pin those methods there."]}, "run_times": ["search for an interface's structure with the learned potential PET-MAD, 2 runs (45 atoms): 235 to 247 s each on 32 vCPUs (AMD EPYC).", "first relaxation of a capacitor with the learned potential PET-MAD (69 atoms): 18 s on 8 vCPUs (AMD EPYC).", "PBEsol single points of a capacitor, and of a crystal that repeats its film's middle, in Quantum ESPRESSO (69 atoms): 913 s on 32 vCPUs (AMD EPYC)."]}